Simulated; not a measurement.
{"series": "Adsorption of compounds of Hf on Si(110), with one H on each top Si atom", "what_changes": "the ligands", "about": "These values are gathered from the members' own records, and the series may have further members that aren't given here. A pair of members is compared in the methods that have both. The methods disagree on it if two put it in opposite orders, each by more than any stated margin, and it's otherwise too close to tell if one is within that margin. Signs are counted likewise. A percentage is null where the mean size is within the margin. Agreement between methods doesn't show that they're right.", "quantities": [{"quantity": "adsorption energy, in eV", "methods_and_checks": ["Plane-wave PAW DFT, with one adsorbate in a periodic slab's cell. A learned potential proposed the poses, r²SCAN+rVV10 relaxed the best, and the other functionals took its lowest structure, which they relaxed again on metals and left as it was elsewhere, so another form may be lower in them. Each value is for the lowest structure found in which the adsorbate stays whole, counted from the clean slab and the free adsorbate, and is negative for binding. A member that reacted in every start, or in effect in its lowest structure, is missing. Reactions weren't searched for and no barrier was calculated, so a member with no remark on a lower product may be only metastable too. Members can also differ in their cell, as each one's coverage shows, and unlike surfaces in their slab's thickness and in how fully they're ended."], "members": [{"member": "HfCl4", "note": "0.8 per nm²; no bond to the surface; its class is unchecked against measurements", "r²SCAN+rVV10": -0.37, "rev-vdW-DF2": -0.35, "RPBE-D3": -0.39, "HSE06-D3": -0.53, "ωB97M-V": -0.46}, {"member": "HfCp(NMe2)3", "note": "0.8 per nm²; no bond to the surface; its class is unchecked against measurements", "r²SCAN+rVV10": -0.6, "rev-vdW-DF2": -0.59, "RPBE-D3": -0.59, "HSE06-D3": -0.73, "ωB97M-V": -0.75}, {"member": "Hf(NEtMe)4", "note": "0.6 per nm²; no bond to the surface; its class is unchecked against measurements. ", "r²SCAN+rVV10": -0.67, "rev-vdW-DF2": -0.68, "RPBE-D3": -0.66, "HSE06-D3": -0.83, "ωB97M-V": -0.81}], "agreement": {"margin": 0.05, "all methods": {"on_each_member's_sign": {"agree": 3, "disagree": 0}, "on_each_pair's_order": {"agree": 3, "disagree": 0}}, "rev-vdW-DF2 against r²SCAN+rVV10": {"on_each_member's_sign": {"agree": 3, "disagree": 0}, "on_each_pair's_order": {"agree": 3, "disagree": 0}, "mean_difference": 0.00667, "mean_absolute_difference_as_percent_of_the_mean_size": 2.4, "mean_absolute_difference_in_changes_between_members_as_percent_of_their_mean_size": 10.0}, "RPBE-D3 against r²SCAN+rVV10": {"on_each_member's_sign": {"agree": 3, "disagree": 0}, "on_each_pair's_order": {"agree": 3, "disagree": 0}, "mean_difference": 0.0, "mean_absolute_difference_as_percent_of_the_mean_size": 2.4, "mean_absolute_difference_in_changes_between_members_as_percent_of_their_mean_size": 10.0}, "HSE06-D3 against r²SCAN+rVV10": {"on_each_member's_sign": {"agree": 3, "disagree": 0}, "on_each_pair's_order": {"agree": 3, "disagree": 0}, "mean_difference": -0.15, "mean_absolute_difference_as_percent_of_the_mean_size": 27.4, "mean_absolute_difference_in_changes_between_members_as_percent_of_their_mean_size": 10.0}, "ωB97M-V against r²SCAN+rVV10": {"on_each_member's_sign": {"agree": 3, "disagree": 0}, "on_each_pair's_order": {"agree": 3, "disagree": 0}, "mean_difference": -0.127, "mean_absolute_difference_as_percent_of_the_mean_size": 23.2, "mean_absolute_difference_in_changes_between_members_as_percent_of_their_mean_size": 20.0}}}]}